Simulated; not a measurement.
{"material": "F-43m SiC(110) on P4₂/nmc ZrO₂(100)", "family": "junctions of semiconductors and insulators", "design": {"substrate": "ZrO2 P4_2/nmc", "film": "SiC", "fit": 1}, "method": "One abrupt interface between two stoichiometric slabs in vacuum, at 0 K, with the film strained to the substrate. Indices are on the axes of each space group's standard setting. Each crystal was relaxed beforehand in r²SCAN+rVV10 in VASP. The learned potential PET-MAD ranked its faces and endings, and with D3 chose the arrangement, and but for magnetic metals and some other magnets set the film's thinning and inner displacements and each slab's far face, which DFT holds as they are. r²SCAN+rVV10 in our DFT code (PAW, 480 eV, dipole correction) relaxed up to 6 Å on each side of the interface, and the same atoms of each slab alone, for up to three pairs of endings. The values are those of the pair with the highest work of separation less the cost of its two cuts, which is the potential's less what the bare slabs gain in DFT. Band edges are those of the unstrained bulk crystals in HSE06, plus any spin–orbit shift from r²SCAN in VASP, lined up by the atoms' potentials in each slab's middle, and followed to the interface along any field there.", "check_against_measurements": {"summary": "The valence offsets were compared with published measurements on 103 pairs, whatever face was measured, and the conduction offsets on 40, many of them derived from measured gaps. They were 0.91 and 0.93 eV off (root mean square). Half of the valence offsets were within 0.38 eV, but 19 missed by over 1 eV, and the worst by 3.9 eV. Sorted afterwards, those with a face that is said to be made neutral by a partly filled plane, or with a warning of a field, did no better than predicting no change, and those with a gap of over 6 eV were about 1.2 eV off. The work and the dipole are unchecked. About a fifth of the library was added after this comparison: most of its magnets, ordered alloys and semimetals, every crystal of over 24 atoms, and those with Pr, Nd or a noble gas.", "properties": {"valence offset": {"bar": "missed, with a mean error in a change of 0.92 eV, against a bar of 0.35 and 1.76 for predicting no change", "least_change_taken_as_resolved": "0.95 eV"}, "conduction offset": {"bar": "missed, with a mean error in a change of 0.70 eV, against a bar of 0.35 and 1.42 for predicting no change", "least_change_taken_as_resolved": "0.95 eV"}}}, "known_limit": "Our DFT code often warns that a k-mesh, which is shifted off Γ, lacks the crystal's symmetry. For 107 bulk crystals with that warning, the HSE06 gaps were within 0.1 eV of VASP's. Its effect on the slabs is untested.", "warnings": ["Nothing tests how far the two crystals would react in time, or whether this interface could be grown. Other faces, endings or oxygen contents can give very different values."], "caution": "Some of these results are doubtful; see the notes after them.", "substrate": {"formula": "ZrO2", "space_group": "P4_2/nmc", "lattice_lengths_A": [3.596, 3.596, 5.201], "face": "(100)", "cells_in_the_ending": 1, "outer_planes_before_relaxing": "ZrO₂, ZrO₂ at 1.8 Å", "on_the_relaxed_bare_face": "each element's outermost atom lies at a depth of 0.0 Å for O and 0.3 Å for Zr", "hse06_gap_eV": 5.69, "r2scan_rvv10_gap_without_spin_orbit_coupling_eV": 4.58, "spin_orbit_coupling_included": true, "bare_ionisation_energy_eV": 7.11, "bare_electron_affinity_eV": 1.42}, "film": {"formula": "SiC", "space_group": "F-43m", "lattice_lengths_A": [4.35, 4.35, 4.35], "face": "(110)", "cells_in_the_ending": 1, "outer_planes_before_relaxing": "SiC, SiC at 1.5 Å", "on_the_relaxed_bare_face": "each element's outermost atom lies at a depth of 0.0 Å for C and 0.3 Å for Si", "note": "The lattice lengths are the unstrained crystal's, and the bare levels the strained film's.", "hse06_gap_eV": 2.22, "r2scan_rvv10_gap_without_spin_orbit_coupling_eV": 1.68, "spin_orbit_coupling_included": false, "bare_ionisation_energy_eV": 6.47, "bare_electron_affinity_eV": 4.24}, "fit": "3 cells of SiC(110) on 2 of ZrO₂(100), with [1-1-2] along [001], in 37.4 Å² and 138 atoms; the film is strained by −2.4% and −4.6% in the plane and +1.2% along its normal", "values": {"valence_offset_eV": 2.5, "conduction_offset_eV": -0.97, "work_of_separation_J_per_m2": 2.27, "shortest_distance_across_A": 1.64, "interface_dipole_eV": 1.86, "alignment": "straddling (type I), with the lower conduction edge in SiC and the higher valence edge in SiC"}, "standard_errors": {}, "definitions": {"valence_offset_eV": "The film's valence edge less the substrate's.", "conduction_offset_eV": "The film's conduction edge less the substrate's.", "work_of_separation_J_per_m2": "The energy to part the interface into two relaxed slabs, with the film still strained.", "shortest_distance_across_A": "The shortest distance between an atom of the substrate and one of the film.", "interface_dipole_eV": "How far joining raises the film's levels against the substrate's, from where a common vacuum level puts them."}, "search": ["the learned potential PET-MAD, with D3's dispersion, relaxed 32 placings, and has a work of separation of 2.39 J/m² for this one", "ZrO₂ ends, before relaxing and in one cell of its face, in ZrO₂, ZrO₂ at 1.8 Å", "SiC ends, before relaxing and in one cell of its face, in SiC, SiC at 1.5 Å"], "other_endings": [], "bonding": "shortest distance across 1.64 Å (Si–O, the film's atom first); contacts within 1.17 times their covalent radii and 0.7 Å of both atoms' shortest: Si–O 5.3 per nm² at 1.64–1.74 Å, C–Zr 5.3 per nm² at 2.32–2.42 Å, Si–Zr 2.7 per nm² at 2.89 Å", "structure": {"cell_A": [[0.0, 5.201, 0.0], [-7.192, 0.0, 0.0], [0.0, 0.0, 50.4]], "symbols": "Zr O O Zr O O Zr O O Zr O O Zr O O Zr O O Zr O O Zr O O Zr O O Zr O O Zr O O Zr O O Zr O O Zr O O Zr O O Zr O O Zr O O Zr O O Zr O O Zr O O Zr O O Zr O O Si C Si C Si C Si C Si C Si C Si C Si C Si C Si C Si C Si C Si C Si C Si C Si C Si C Si C Si C Si C Si C Si C Si C Si C Si C Si C Si C Si C Si C Si C Si C Si C Si C Si C Si C Si C", "substrate_atoms": 66, "positions_from_the_learned_potential_A": [[-3.6, 2.11, 6.86], [-1.8, 0.98, 6.53], [-1.8, 3.43, 6.58], [-1.8, 4.76, 8.13], [-3.59, 0.75, 8.38], [-3.6, 3.39, 8.42], [-3.59, 2.55, 10.35], [-1.8, 1.6, 10.35], [-1.8, 4.19, 10.19], [-1.8, 0.0, 12.04], [-3.6, 1.04, 12.04], [-3.6, 3.64, 12.04], [-3.6, 2.6, 13.83], [-1.8, 1.56, 13.83], [-1.8, 4.16, 13.83], [-1.8, 0.0, 15.63], [-3.6, 1.04, 15.63], [-3.6, 3.64, 15.63], [-3.6, 2.6, 17.43], [-1.8, 1.56, 17.43], [-1.8, 4.16, 17.43], [-1.8, 0.0, 19.23], [-3.6, 1.04, 19.23], [-3.6, 3.64, 19.23], [-3.59, 2.58, 21.0], [-1.76, 1.49, 21.15], [-1.93, 4.13, 20.94], [-1.72, 5.18, 22.72], [-3.78, 0.99, 22.76], [-3.18, 3.68, 23.1], [-3.66, 2.24, 24.49], [-1.8, 1.45, 24.33], [-0.27, 4.06, 25.28], [-0.0, 2.11, 6.86], [-5.39, 0.98, 6.53], [-5.39, 3.43, 6.58], [-5.39, 4.76, 8.13], [-7.19, 0.75, 8.38], [-0.0, 3.39, 8.42], [-7.19, 2.55, 10.35], [-5.39, 1.6, 10.35], [-5.4, 4.19, 10.19], [-5.39, 0.0, 12.04], [0.0, 1.04, 12.04], [0.0, 3.64, 12.04], [0.0, 2.6, 13.83], [-5.39, 1.56, 13.83], [-5.39, 4.16, 13.83], [-5.39, 0.0, 15.63], [0.0, 1.04, 15.63], [0.0, 3.64, 15.63], [0.0, 2.6, 17.43], [-5.39, 1.56, 17.43], [-5.39, 4.16, 17.43], [-5.39, 0.0, 19.23], [0.0, 1.04, 19.23], [0.0, 3.64, 19.23], [-7.15, 2.58, 21.0], [-5.39, 1.65, 20.79], [-5.28, 4.16, 21.13], [-5.39, 4.85, 23.02], [-6.96, 0.96, 22.87], [-0.28, 3.63, 22.75], [-7.11, 2.22, 24.63], [-5.08, 0.68, 25.1], [-5.4, 3.01, 23.82], [-5.47, 3.96, 43.61], [-4.77, 0.33, 43.87], [-5.34, 1.18, 42.33], [-4.76, 2.91, 42.28], [-5.35, 3.79, 40.71], [-4.77, 0.33, 40.73], [-5.34, 1.18, 39.17], [-4.77, 2.93, 39.17], [-5.34, 3.78, 37.62], [-4.77, 0.33, 37.62], [-5.34, 1.18, 36.06], [-4.77, 2.93, 36.06], [-5.34, 3.78, 34.5], [-4.77, 0.33, 34.5], [-5.34, 1.18, 32.95], [-4.77, 2.93, 32.95], [-5.35, 3.78, 31.38], [-4.77, 0.33, 31.39], [-5.35, 1.17, 29.83], [-4.78, 2.92, 29.82], [-5.36, 3.75, 28.22], [-4.78, 0.28, 28.27], [-5.38, 1.14, 26.73], [-4.71, 2.82, 26.69], [-0.67, 2.23, 43.61], [-7.17, 3.8, 43.87], [-0.55, 4.64, 42.33], [-7.16, 1.18, 42.28], [-0.55, 2.05, 40.71], [-7.17, 3.8, 40.73], [-0.55, 4.65, 39.17], [-7.17, 1.2, 39.17], [-0.55, 2.05, 37.62], [-7.17, 3.8, 37.62], [-0.55, 4.65, 36.06], [-7.17, 1.2, 36.06], [-0.55, 2.05, 34.5], [-7.17, 3.8, 34.5], [-0.55, 4.65, 32.95], [-7.17, 1.2, 32.95], [-0.54, 2.05, 31.39], [-7.17, 3.8, 31.39], [-0.55, 4.66, 29.82], [-7.17, 1.21, 29.84], [-0.53, 2.07, 28.26], [-7.18, 3.83, 28.24], [-0.65, 4.77, 26.7], [-7.17, 1.25, 26.72], [-3.07, 0.49, 43.61], [-2.38, 2.06, 43.87], [-2.95, 2.91, 42.33], [-2.37, 4.65, 42.28], [-2.95, 0.32, 40.71], [-2.38, 2.07, 40.73], [-2.95, 2.91, 39.17], [-2.37, 4.66, 39.17], [-2.95, 0.32, 37.62], [-2.37, 2.06, 37.62], [-2.95, 2.92, 36.06], [-2.37, 4.66, 36.06], [-2.95, 0.32, 34.5], [-2.37, 2.06, 34.5], [-2.95, 2.92, 32.95], [-2.37, 4.66, 32.95], [-2.95, 0.32, 31.4], [-2.37, 2.06, 31.42], [-2.95, 2.93, 29.91], [-2.38, 4.67, 29.86], [-2.96, 0.34, 28.29], [-2.34, 2.05, 28.38], [-3.04, 3.15, 27.14], [-2.42, 4.72, 26.76]], "relaxed_positions_A": [[-3.6, 2.11, 6.86], [-1.8, 0.98, 6.53], [-1.8, 3.43, 6.58], [-1.8, 4.76, 8.13], [-3.59, 0.75, 8.38], [-3.6, 3.39, 8.42], [-3.59, 2.55, 10.35], [-1.8, 1.6, 10.35], [-1.8, 4.19, 10.19], [-1.8, 0.0, 12.04], [-3.6, 1.04, 12.04], [-3.6, 3.64, 12.04], [-3.6, 2.6, 13.83], [-1.8, 1.56, 13.83], [-1.8, 4.16, 13.83], [-1.8, 0.0, 15.63], [-3.6, 1.04, 15.63], [-3.6, 3.64, 15.63], [-3.6, 2.6, 17.43], [-1.8, 1.56, 17.43], [-1.8, 4.16, 17.43], [-1.8, 0.0, 19.23], [-3.6, 1.04, 19.23], [-3.6, 3.64, 19.23], [-3.6, 2.6, 21.03], [-1.77, 1.5, 21.14], [-1.91, 4.14, 20.94], [-1.75, 5.21, 22.71], [-3.78, 0.99, 22.74], [-3.21, 3.68, 23.07], [-3.69, 2.24, 24.48], [-1.81, 1.48, 24.35], [-0.19, 4.06, 25.29], [-0.0, 2.11, 6.86], [-5.39, 0.98, 6.53], [-5.39, 3.43, 6.58], [-5.39, 4.76, 8.13], [-7.19, 0.75, 8.38], [-0.0, 3.39, 8.42], [-7.19, 2.55, 10.35], [-5.39, 1.6, 10.35], [-5.4, 4.19, 10.19], [-5.39, 0.0, 12.04], [0.0, 1.04, 12.04], [0.0, 3.64, 12.04], [0.0, 2.6, 13.83], [-5.39, 1.56, 13.83], [-5.39, 4.16, 13.83], [-5.39, 0.0, 15.63], [0.0, 1.04, 15.63], [0.0, 3.64, 15.63], [0.0, 2.6, 17.43], [-5.39, 1.56, 17.43], [-5.39, 4.16, 17.43], [-5.39, 0.0, 19.23], [0.0, 1.04, 19.23], [0.0, 3.64, 19.23], [-7.16, 2.59, 21.03], [-5.39, 1.67, 20.79], [-5.31, 4.18, 21.13], [-5.42, 4.84, 23.04], [-6.99, 0.96, 22.84], [-0.31, 3.65, 22.76], [-7.12, 2.21, 24.64], [-5.09, 0.66, 25.07], [-5.41, 2.98, 23.76], [-5.41, 3.93, 43.64], [-4.72, 0.29, 43.9], [-5.29, 1.14, 42.36], [-4.71, 2.88, 42.3], [-5.29, 3.75, 40.73], [-4.72, 0.3, 40.76], [-5.29, 1.14, 39.2], [-4.71, 2.89, 39.19], [-5.29, 3.75, 37.64], [-4.72, 0.3, 37.64], [-5.29, 1.15, 36.09], [-4.72, 2.9, 36.09], [-5.29, 3.75, 34.53], [-4.72, 0.3, 34.53], [-5.29, 1.15, 32.97], [-4.72, 2.9, 32.97], [-5.29, 3.74, 31.4], [-4.71, 0.29, 31.41], [-5.29, 1.13, 29.84], [-4.71, 2.88, 29.84], [-5.29, 3.71, 28.24], [-4.72, 0.25, 28.27], [-5.33, 1.1, 26.73], [-4.63, 2.78, 26.65], [-0.62, 2.19, 43.64], [-7.11, 3.76, 43.9], [-0.49, 4.61, 42.36], [-7.1, 1.15, 42.3], [-0.5, 2.02, 40.73], [-7.11, 3.77, 40.76], [-0.49, 4.61, 39.2], [-7.11, 1.16, 39.19], [-0.49, 2.01, 37.64], [-7.11, 3.76, 37.64], [-0.49, 4.61, 36.09], [-7.11, 1.16, 36.09], [-0.49, 2.01, 34.53], [-7.11, 3.76, 34.53], [-0.49, 4.61, 32.97], [-7.11, 1.16, 32.97], [-0.48, 2.01, 31.41], [-7.11, 3.77, 31.41], [-0.48, 4.62, 29.84], [-7.1, 1.17, 29.86], [-0.46, 2.04, 28.28], [-7.11, 3.79, 28.25], [-0.58, 4.73, 26.73], [-7.13, 1.23, 26.74], [-3.01, 0.46, 43.64], [-2.32, 2.03, 43.9], [-2.89, 2.88, 42.36], [-2.31, 4.61, 42.3], [-2.89, 0.28, 40.73], [-2.32, 2.03, 40.76], [-2.89, 2.88, 39.2], [-2.32, 4.63, 39.19], [-2.89, 0.28, 37.64], [-2.32, 2.03, 37.64], [-2.89, 2.88, 36.09], [-2.32, 4.63, 36.09], [-2.89, 0.28, 34.53], [-2.32, 2.03, 34.53], [-2.89, 2.88, 32.97], [-2.32, 4.63, 32.97], [-2.88, 0.28, 31.42], [-2.31, 2.02, 31.44], [-2.88, 2.89, 29.92], [-2.31, 4.64, 29.87], [-2.91, 0.29, 28.29], [-2.28, 2.01, 28.39], [-2.96, 3.09, 27.14], [-2.37, 4.68, 26.76]], "largest_force_eV_per_A": 0.061}, "notes_on_the_results": {"warnings": ["The joined cell has rearranged, moving an atom of O in ZrO₂ by 1.7 Å, and another search could end elsewhere.", "The crystals have begun to react or mix, and the values include that. These atoms have lost at least half of their shortest bonds to their own crystal, and are bonded to the other: 1 O of ZrO₂ (from Zr to Si)."]}, "run_times": ["structure search with the learned potential PET-MAD and D3 (138 atoms): 363 s on 16 vCPUs (AMD EPYC).", "r²SCAN+rVV10 potentials and edges of a bulk crystal in our DFT code, 2 runs (2 to 6 atoms): 4 to 6 s each on 16 vCPUs (AMD EPYC, Intel Xeon).", "HSE06 band edges of a bulk crystal in our DFT code, 2 runs (2 to 6 atoms): 6 to 8 s each on 16 vCPUs (AMD EPYC, Intel Xeon).", "r²SCAN+rVV10 relaxation of a slab in our DFT code, 3 runs (66 to 138 atoms): 32 to 227 s each on 16 vCPUs (AMD EPYC, Intel Xeon).", "r²SCAN+rVV10 single point of a slab in our DFT code, 3 runs (66 to 138 atoms): 17 to 112 s each on 16 vCPUs (AMD EPYC)."]}